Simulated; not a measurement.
{"formula": "TlP2", "space_group": "P2_1/c", "property": "band gap", "method": {"name": "HSE06, without phonons or spin–orbit coupling, but for the values that name the coupling", "program": "dft", "known_error": "In our tests on 27 semiconductors to which it gave under 1 eV, HSE06 missed the measured gap by 0.2 eV on average."}, "notes": ["The change that spin–orbit coupling makes to the gap is from HSE06 made self-consistent with it.", "Coordinates of k are in the reciprocal axes of the conventional cell."], "caution": "The crystal's structure or ground state is in some doubt; see the notes after the results.", "structure": {"cell": {"a": 8.319, "b": 5.13, "c": 7.547, "beta": 109.22}, "sites": [["Tl", "4e", 0.1401, 0.0592, 0.3392], ["P", "4e", 0.3369, 0.7269, 0.1713], ["P", "4e", 0.4355, 0.0973, 0.8635]], "relaxed_in": "r²SCAN+rVV10", "starting_structure": "a guess, made by putting other elements into another crystal's structure, and relaxing or resizing it with learned potentials"}, "values": {"band_gap_eV": 0.5, "gap_type": "direct", "valence_top_at": "zone-boundary point k = (0.5, 0, 0)", "conduction_bottom_at": "zone-boundary point k = (0.5, 0, 0)", "least_direct_gap_eV": 0.5, "band_gap_with_spin_orbit_eV": 0.48, "least_direct_gap_with_spin_orbit_eV": 0.48}, "ground_state": {"method": "r²SCAN+rVV10", "program": "dft", "energy_above_hull_meV_per_atom": 7, "band_gap_eV": 0.24, "band_gap_with_spin_orbit_eV": 0.24, "magnetic_order": "none"}, "notes_on_the_results": {"notes": ["The coupling changes the ground state's gap by at most a third, and on average narrows its direct gaps by under a third of the least one, so the bands are taken not to be inverted by it.", "The remaining notes are on the crystal's structure and ground state.", "The crystal's strongest bonds, judged by their lengths, formed layers before its relaxation, and now form a three-dimensional network.", "The crystal lies 7 meV per atom above another structure of this formula, one built by analogy with a form of AgP₂, in space group P2_1/c too, with much the same sites."]}, "run_times": {"this_property": ["HSE06 single point with band energies, 6 runs (12 atoms): from 14 s (18 k-points, bands at 5 k-points) to 46 s (48 k-points, bands at 5 k-points) on 16 vCPUs (Intel Xeon), summing to 3.0 min.", "HSE06+SOC single point with band energies, 2 runs (12 atoms, 45 k-points): 1.8 min (bands at 2 k-points) and 4.1 min (bands at 7 k-points) on 32 vCPUs (Intel Xeon).", "Together these used 3.9 vCPU-hours."]}}